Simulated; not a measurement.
{"series": "The 180° wall on (100), with the tetragonal pattern kept and the polar layers in register, moving so that each oxygen stays within its own tetrahedron of cations, in HfO₂, on its own relaxed lattice, with a defect at (0.5, 0, 0.5) and (0.25, −0.25, 0.25) of the non-polar parent's cell, in a supercell of 192 sites", "what_changes": "the defect", "about": "These values are gathered from the members' own records, and the series may have further members that aren't given here. A pair of members is compared in the methods that have both. The methods disagree on it if two put it in opposite orders, each by more than any stated margin, and it's otherwise too close to tell if one is within that margin. Signs are counted likewise. A percentage is null where the mean size is within the margin. Agreement between methods doesn't show that they're right.", "quantities": [{"quantity": "the defect's binding energy to the wall, in eV", "methods_and_checks": ["Plane-wave PAW DFT at 0 K in the DFT code. The structures are r²SCAN+rVV10's, and the other methods are single points on those, scaled to their own lattices. No measured binding energy was found. In cells of 1.5 to 2.25 times the area, those of 54 cases in wurtzites changed on average by 7% of their mean size (one more took another form), three in PbTiO₃ by 27% and nine in HfO₂ by 23%."], "members": [{"member": "Al in place of Hf paired with a vacancy of O, with a charge of +1", "note": "Deep in A the defect shifted 1 of the rows beside it by over a third of a reversal. At 1 of its places the flat wall was no minimum, and all or part of it moved with no barrier. A free wall's step shifts one domain by 0.7 Å against the other. The fixed cell hinders that, which favours places midway through a step. The clean barrier in this cell is 12% below that of the same wall in its narrowest cell, for equal areas.", "r²SCAN+rVV10": 1.195, "r²SCAN": 0.994, "PBEsol": 1.006, "LDA": 1.179, "HSE06": 0.86}, {"member": "La in place of Hf paired with a vacancy of O, with a charge of +1", "note": "The defect's own distortion blurs where the wall lies, so the wall's places are only numbered, as the bands join them. A wall can slide as it relaxes, and several starts can end as one, so the numbered places needn't be those where it was put, nor evenly spaced. In 1 of the 7 relaxed structures, which are marked below, a host atom lies over 1 Å from its place in the clean cell, so the defect has changed its form there. Any value that rests on them includes that change, which in so narrow a cell can take in a whole layer of oxygen. Such a layer can be half reversed, so the wall's places are then only nominal, a lower form at one place may have been refused as another's, and one step's barrier isn't like for like with other defects'. A free wall's step shifts one domain by 0.7 Å against the other. The fixed cell hinders that, which favours places midway through a step. The clean barrier in this cell is 12% below that of the same wall in its narrowest cell, for equal areas.", "r²SCAN+rVV10": 0.364, "r²SCAN": 0.32, "PBEsol": 0.316, "LDA": 0.34, "HSE06": 0.32}, {"member": "Y in place of Hf paired with a vacancy of O, with a charge of +1", "note": "At 2 of its places the flat wall was no minimum, and all or part of it moved with no barrier. A free wall's step shifts one domain by 0.7 Å against the other. The fixed cell hinders that, which favours places midway through a step. The clean barrier in this cell is 12% below that of the same wall in its narrowest cell, for equal areas.", "r²SCAN+rVV10": 0.586, "r²SCAN": 0.484, "PBEsol": 0.481, "LDA": 0.563, "HSE06": 0.443}], "agreement": {"margin": 0.02, "all methods": {"on_each_member's_sign": {"agree": 3, "disagree": 0}, "on_each_pair's_order": {"agree": 3, "disagree": 0}}, "r²SCAN against r²SCAN+rVV10": {"on_each_member's_sign": {"agree": 3, "disagree": 0}, "on_each_pair's_order": {"agree": 3, "disagree": 0}, "mean_difference": -0.116, "mean_absolute_difference_as_percent_of_the_mean_size": 16.2, "mean_absolute_difference_in_changes_between_members_as_percent_of_their_mean_size": 18.9}, "PBEsol against r²SCAN+rVV10": {"on_each_member's_sign": {"agree": 3, "disagree": 0}, "on_each_pair's_order": {"agree": 3, "disagree": 0}, "mean_difference": -0.114, "mean_absolute_difference_as_percent_of_the_mean_size": 15.9, "mean_absolute_difference_in_changes_between_members_as_percent_of_their_mean_size": 17.0}, "LDA against r²SCAN+rVV10": {"on_each_member's_sign": {"agree": 3, "disagree": 0}, "on_each_pair's_order": {"agree": 3, "disagree": 0}, "mean_difference": -0.021, "mean_absolute_difference_as_percent_of_the_mean_size": 2.9, "mean_absolute_difference_in_changes_between_members_as_percent_of_their_mean_size": 1.0}, "HSE06 against r²SCAN+rVV10": {"on_each_member's_sign": {"agree": 3, "disagree": 0}, "on_each_pair's_order": {"agree": 3, "disagree": 0}, "mean_difference": -0.174, "mean_absolute_difference_as_percent_of_the_mean_size": 24.3, "mean_absolute_difference_in_changes_between_members_as_percent_of_their_mean_size": 35.0}}}, {"quantity": "the barrier of the step through the defect, as the mean of its two directions, less the clean wall's, in eV", "methods_and_checks": ["Plane-wave PAW DFT at 0 K in the DFT code. The structures are r²SCAN+rVV10's, and the other methods are single points on those, scaled to their own lattices. These barriers are for a periodic cell, and none has been checked against a measurement. In AlN eight defects' effects on one changed by 100% of their mean size, on average, in a cell of twice the area."], "members": [{"member": "Al in place of Hf paired with a vacancy of O, with a charge of +1", "note": "Deep in A the defect shifted 1 of the rows beside it by over a third of a reversal. At 1 of its places the flat wall was no minimum, and all or part of it moved with no barrier. A free wall's step shifts one domain by 0.7 Å against the other. The fixed cell hinders that, which favours places midway through a step. The clean barrier in this cell is 12% below that of the same wall in its narrowest cell, for equal areas. Switching carries one part of the defect along, and a wall that leaves it behind wasn't calculated.", "r²SCAN+rVV10": 0.016, "r²SCAN": -0.023, "PBEsol": -0.037, "LDA": -0.005, "HSE06": -0.064}, {"member": "La in place of Hf paired with a vacancy of O, with a charge of +1", "note": "The defect's own distortion blurs where the wall lies, so the wall's places are only numbered, as the bands join them. A wall can slide as it relaxes, and several starts can end as one, so the numbered places needn't be those where it was put, nor evenly spaced. In 1 of the 7 relaxed structures, which are marked below, a host atom lies over 1 Å from its place in the clean cell, so the defect has changed its form there. Any value that rests on them includes that change, which in so narrow a cell can take in a whole layer of oxygen. Such a layer can be half reversed, so the wall's places are then only nominal, a lower form at one place may have been refused as another's, and one step's barrier isn't like for like with other defects'. A free wall's step shifts one domain by 0.7 Å against the other. The fixed cell hinders that, which favours places midway through a step. The clean barrier in this cell is 12% below that of the same wall in its narrowest cell, for equal areas. Switching carries one part of the defect along, and a wall that leaves it behind wasn't calculated.", "r²SCAN+rVV10": 0.049, "r²SCAN": 0.043, "PBEsol": 0.022, "LDA": 0.016, "HSE06": 0.013}], "agreement": {"margin": 0.02, "all methods": {"on_each_member's_sign": {"agree": 0, "disagree": 0, "too_close_to_tell": 2}, "on_each_pair's_order": {"agree": 1, "disagree": 0}}, "r²SCAN against r²SCAN+rVV10": {"on_each_member's_sign": {"agree": 1, "disagree": 0, "too_close_to_tell": 1}, "on_each_pair's_order": {"agree": 1, "disagree": 0}, "mean_difference": -0.0225, "mean_absolute_difference_as_percent_of_the_mean_size": 69.2, "mean_absolute_difference_in_changes_between_members_as_percent_of_their_mean_size": 100.0}, "PBEsol against r²SCAN+rVV10": {"on_each_member's_sign": {"agree": 1, "disagree": 0, "too_close_to_tell": 1}, "on_each_pair's_order": {"agree": 1, "disagree": 0}, "mean_difference": -0.04, "mean_absolute_difference_as_percent_of_the_mean_size": 123.1, "mean_absolute_difference_in_changes_between_members_as_percent_of_their_mean_size": 78.8}, "LDA against r²SCAN+rVV10": {"on_each_member's_sign": {"agree": 0, "disagree": 0, "too_close_to_tell": 2}, "on_each_pair's_order": {"agree": 1, "disagree": 0}, "mean_difference": -0.027, "mean_absolute_difference_as_percent_of_the_mean_size": 83.1, "mean_absolute_difference_in_changes_between_members_as_percent_of_their_mean_size": 36.4}, "HSE06 against r²SCAN+rVV10": {"on_each_member's_sign": {"agree": 0, "disagree": 0, "too_close_to_tell": 2}, "on_each_pair's_order": {"agree": 1, "disagree": 0}, "mean_difference": -0.058, "mean_absolute_difference_as_percent_of_the_mean_size": 178.5, "mean_absolute_difference_in_changes_between_members_as_percent_of_their_mean_size": 133.3}}}, {"quantity": "the highest climb to pass the defect, in the harder direction, less the clean wall's barrier, in eV", "methods_and_checks": ["Plane-wave PAW DFT at 0 K in the DFT code. The structures are r²SCAN+rVV10's, and the other methods are single points on those, scaled to their own lattices. These barriers are for a periodic cell, and none has been checked against a measurement. In AlN eight defects' effects on one changed by 100% of their mean size, on average, in a cell of twice the area."], "members": [{"member": "La in place of Hf paired with a vacancy of O, with a charge of +1", "note": "The defect's own distortion blurs where the wall lies, so the wall's places are only numbered, as the bands join them. A wall can slide as it relaxes, and several starts can end as one, so the numbered places needn't be those where it was put, nor evenly spaced. In 1 of the 7 relaxed structures, which are marked below, a host atom lies over 1 Å from its place in the clean cell, so the defect has changed its form there. Any value that rests on them includes that change, which in so narrow a cell can take in a whole layer of oxygen. Such a layer can be half reversed, so the wall's places are then only nominal, a lower form at one place may have been refused as another's, and one step's barrier isn't like for like with other defects'. A free wall's step shifts one domain by 0.7 Å against the other. The fixed cell hinders that, which favours places midway through a step. The clean barrier in this cell is 12% below that of the same wall in its narrowest cell, for equal areas. Switching carries one part of the defect along, and a wall that leaves it behind wasn't calculated.", "r²SCAN+rVV10": 1.325, "r²SCAN": 1.196, "PBEsol": 1.107, "LDA": 1.21, "HSE06": 1.072}, {"member": "Y in place of Hf paired with a vacancy of O, with a charge of +1", "note": "At 2 of its places the flat wall was no minimum, and all or part of it moved with no barrier. A free wall's step shifts one domain by 0.7 Å against the other. The fixed cell hinders that, which favours places midway through a step. The clean barrier in this cell is 12% below that of the same wall in its narrowest cell, for equal areas. Switching carries one part of the defect along, and a wall that leaves it behind wasn't calculated.", "r²SCAN+rVV10": 0.857, "r²SCAN": 0.733, "PBEsol": 0.706, "LDA": 0.805, "HSE06": 0.651}], "agreement": {"margin": 0.02, "all methods": {"on_each_member's_sign": {"agree": 2, "disagree": 0}, "on_each_pair's_order": {"agree": 1, "disagree": 0}}, "r²SCAN against r²SCAN+rVV10": {"on_each_member's_sign": {"agree": 2, "disagree": 0}, "on_each_pair's_order": {"agree": 1, "disagree": 0}, "mean_difference": -0.127, "mean_absolute_difference_as_percent_of_the_mean_size": 11.6, "mean_absolute_difference_in_changes_between_members_as_percent_of_their_mean_size": 1.1}, "PBEsol against r²SCAN+rVV10": {"on_each_member's_sign": {"agree": 2, "disagree": 0}, "on_each_pair's_order": {"agree": 1, "disagree": 0}, "mean_difference": -0.184, "mean_absolute_difference_as_percent_of_the_mean_size": 16.9, "mean_absolute_difference_in_changes_between_members_as_percent_of_their_mean_size": 14.3}, "LDA against r²SCAN+rVV10": {"on_each_member's_sign": {"agree": 2, "disagree": 0}, "on_each_pair's_order": {"agree": 1, "disagree": 0}, "mean_difference": -0.0835, "mean_absolute_difference_as_percent_of_the_mean_size": 7.7, "mean_absolute_difference_in_changes_between_members_as_percent_of_their_mean_size": 13.5}, "HSE06 against r²SCAN+rVV10": {"on_each_member's_sign": {"agree": 2, "disagree": 0}, "on_each_pair's_order": {"agree": 1, "disagree": 0}, "mean_difference": -0.229, "mean_absolute_difference_as_percent_of_the_mean_size": 21.0, "mean_absolute_difference_in_changes_between_members_as_percent_of_their_mean_size": 10.0}}}]}